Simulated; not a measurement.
{"material": "amorphous Si₈₅Sc₁₀Y₅ oxide", "family": "silicate, aluminate and oxynitride glasses", "design": {"Al": 0, "Mg": 0, "Sr": 0, "La": 0, "Y": 5, "Sc": 10, "Ta": 0, "Ti": 0, "nitrogen": 0}, "nominal_atomic_percent": {"Si": 29.06, "Sc": 3.42, "Y": 1.71, "O": 65.81}, "method": "One small cell of this glass, which a learned potential quenched from the melt. r²SCAN in the DFT code relaxed the atoms without spin, in a cell whose volume the potential had set, and HSE06 was run on the result. A gap lies between a cell's highest filled and lowest empty levels at Γ, so tail and defect states count. The formation energy is from the elements' crystals and O₂ and N₂ molecules, with no correction. The quench is many orders of magnitude faster than any real melt's, and the glass has no hydrogen or pores, so a deposited film may be denser or lighter. This composition may crystallise or unmix when it is really melted.", "check_against_measurements": "None of these values has been checked against measurements.", "atoms_in_the_cell": {"O": 52, "Sc": 3, "Si": 23, "Y": 1}, "shows_crystalline_order": false, "formation_energy_ev_per_atom": -2.995, "r2scan_gap_ev": 4.392, "hse06_gap_ev": 5.701, "relaxation": {"converged": true, "steps": 8, "energy_change_ev": -0.114, "largest_force_left_ev_per_angstrom": 0.052}, "structure_from_the_learned_potential": {"cubic_cell_side_angstrom": 10.604, "positions_angstrom": {"O": [[2.27, 8.441, 3.336], [0.095, 5.371, 9.867], [4.079, 2.027, 4.856], [6.318, 6.097, 3.291], [4.54, 2.097, 7.523], [4.363, 1.962, 2.166], [0.643, 1.052, 4.817], [7.505, 2.61, 1.684], [2.161, 2.451, 6.548], [8.584, 4.915, 8.064], [6.086, 5.417, 6.009], [3.757, 2.172, 10.109], [8.257, 6.22, 4.993], [0.885, 6.87, 7.936], [9.98, 1.99, 1.06], [2.599, 5.983, 4.319], [8.624, 7.132, 2.573], [6.387, 1.453, 3.759], [8.505, 6.61, 10.015], [3.855, 8.233, 7.157], [6.001, 3.35, 9.13], [10.002, 8.202, 4.663], [1.914, 1.942, 1.342], [5.658, 0.642, 9.492], [2.195, 9.704, 8.592], [10.194, 9.485, 8.317], [6.584, 8.729, 2.961], [6.51, 7.196, 0.838], [8.655, 3.843, 10.392], [1.361, 3.649, 4.326], [4.593, 7.837, 4.398], [0.791, 8.086, 10.227], [2.473, 6.128, 10.281], [0.437, 10.555, 2.454], [7.229, 9.081, 9.751], [7.261, 3.844, 4.13], [3.715, 6.636, 2.044], [4.521, 10.34, 3.587], [3.37, 0.055, 6.391], [8.93, 1.885, 3.736], [6.257, 6.726, 8.727], [1.403, 9.042, 6.129], [0.712, 0.124, 10.439], [8.844, 0.067, 5.593], [3.57, 4.148, 1.085], [10.511, 5.741, 3.959], [8.107, 1.113, 10.102], [7.36, 0.139, 7.682], [8.064, 8.347, 6.792], [10.047, 2.646, 6.031], [6.303, 9.561, 5.472], [1.494, 5.211, 2.057]], "Sc": [[0.897, 9.556, 4.083], [6.674, 4.759, 7.978], [10.3, 8.124, 6.905]], "Si": [[3.361, 2.544, 1.024], [1.352, 5.133, 3.667], [7.118, 7.447, 9.947], [5.506, 9.178, 4.054], [7.153, 0.058, 9.303], [7.002, 7.26, 2.362], [7.511, 2.492, 3.279], [3.288, 7.241, 3.508], [6.946, 5.337, 4.6], [2.701, 9.337, 7.088], [1.087, 6.627, 9.526], [0.781, 9.516, 9.402], [7.695, 9.849, 6.398], [0.613, 0.949, 1.223], [9.609, 1.369, 5.075], [3.565, 1.635, 6.353], [9.139, 5.156, 9.563], [1.002, 2.583, 5.463], [9.385, 6.873, 4.001], [4.79, 1.34, 3.57], [5.004, 2.085, 9.088], [8.557, 2.373, 0.452], [2.826, 5.57, 1.162]], "Y": [[5.732, 7.553, 6.702]]}}, "structure_relaxed_by_dft": {"cubic_cell_side_angstrom": 10.604, "positions_angstrom": {"O": [[2.27, 8.424, 3.331], [0.108, 5.375, 9.894], [4.021, 2.009, 4.859], [6.336, 6.125, 3.299], [4.526, 2.078, 7.516], [4.329, 1.961, 2.166], [0.609, 1.06, 4.822], [7.472, 2.576, 1.663], [2.121, 2.427, 6.576], [8.57, 4.929, 8.109], [6.129, 5.429, 6.014], [3.756, 2.148, 10.091], [8.301, 6.214, 4.969], [0.909, 6.892, 7.973], [9.962, 1.97, 1.089], [2.617, 5.983, 4.334], [8.634, 7.136, 2.551], [6.346, 1.499, 3.779], [8.525, 6.624, 10.05], [3.826, 8.209, 7.145], [6.019, 3.315, 9.111], [10.003, 8.221, 4.629], [1.898, 1.981, 1.318], [5.656, 0.623, 9.486], [2.184, 9.675, 8.594], [10.185, 9.421, 8.335], [6.598, 8.746, 2.972], [6.509, 7.234, 0.84], [8.657, 3.84, 10.409], [1.374, 3.652, 4.345], [4.599, 7.843, 4.395], [0.803, 8.088, 10.273], [2.486, 6.128, 10.289], [0.503, 10.556, 2.429], [7.241, 9.074, 9.71], [7.267, 3.869, 4.104], [3.722, 6.631, 2.052], [4.522, 10.347, 3.584], [3.336, 0.035, 6.39], [8.9, 1.895, 3.731], [6.281, 6.708, 8.744], [1.385, 9.022, 6.12], [0.689, 0.149, 10.404], [8.819, 0.095, 5.591], [3.624, 4.151, 1.046], [10.545, 5.762, 3.934], [8.116, 1.109, 10.079], [7.341, 0.153, 7.668], [8.061, 8.35, 6.787], [10.018, 2.687, 6.006], [6.278, 9.552, 5.486], [1.549, 5.176, 2.068]], "Sc": [[0.904, 9.538, 4.058], [6.68, 4.747, 7.987], [10.323, 8.095, 6.924]], "Si": [[3.359, 2.554, 0.995], [1.384, 5.132, 3.673], [7.139, 7.45, 9.953], [5.501, 9.182, 4.06], [7.156, 0.057, 9.291], [7.019, 7.284, 2.364], [7.489, 2.506, 3.263], [3.292, 7.235, 3.514], [6.972, 5.364, 4.6], [2.666, 9.315, 7.092], [1.093, 6.642, 9.561], [0.779, 9.493, 9.418], [7.696, 9.849, 6.392], [0.622, 0.956, 1.196], [9.591, 1.395, 5.069], [3.526, 1.614, 6.364], [9.15, 5.164, 9.605], [0.98, 2.585, 5.474], [9.405, 6.886, 3.972], [4.753, 1.35, 3.572], [5.007, 2.063, 9.079], [8.555, 2.36, 0.449], [2.853, 5.561, 1.157]], "Y": [[5.719, 7.572, 6.743]]}}, "run_times": ["a learned potential's quench at 7 K/ps in LAMMPS, 4 melts to a run, 4 runs (398 to 400 atoms): 4,187 to 4,237 s each on 4 vCPUs (AMD EPYC).", "a learned potential's quench of 6 small cells in LAMMPS (79 atoms): 218 s on 4 vCPUs (AMD EPYC).", "r²SCAN relaxation, 6 runs (79 atoms): 34 to 52 s each on 16 vCPUs (AMD EPYC, Intel Xeon).", "r²SCAN single point, 6 runs (79 atoms): 10 to 12 s each on 16 vCPUs (AMD EPYC).", "HSE06 single point, 6 runs (79 atoms): 21 to 22 s each on 16 vCPUs (AMD EPYC)."]}